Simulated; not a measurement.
{"series": "On the (111) face of a bixbyite oxide, TiF₄ converts the oxide: a metal atom leaves with F ligands, and the rest of the reagent stays", "what_changes": "the compound", "about": "These values are gathered from the members' own records, and the series may have further members that aren't given here. A pair of members is compared in the methods that have both. The methods disagree on it if two put it in opposite orders, each by more than any stated margin, and it's otherwise too close to tell if one is within that margin. Signs are counted likewise. A percentage is null where the mean size is within the margin. Agreement between methods doesn't show that they're right.", "quantities": [{"quantity": "the energy of the conversion, in eV", "methods_and_checks": ["A model of a step in thermal atomic layer etching. Materials and reagents are varied systematically, so this pair needn't be a known or workable etch. Each value is the energy of its equation's right side less the left, so a large positive one is a very unfavourable step. What isn't in square brackets is a gas. Each gas is the one written molecule, though some would condense or form dimers, as those of Al and Ga do strongly. A conversion counts from the free reagent and the bare surface, so it includes the binding of all that stays. The merely adsorbed reagent may lie far lower, so a negative value doesn't show that the oxide is etched. Plane-wave PAW DFT, with no zero-point terms. Learned potentials proposed the structures, r²SCAN+rVV10 converged them, and any other method is a single point on those. RPBE has no dispersion term, so can put a state that dispersion binds, as it does a large adsorbed molecule, far too high. This sort of step hasn't been checked against measurements on surfaces. With two or more ligands on the atom, one search alone can miss a far lower form. "], "members": [{"member": "In₂O₃", "note": "[surface] + TiF₄ → [converted surface, 1 F] + InF₃.", "r²SCAN+rVV10": 1.52, "HSE06-D3(BJ)": 1.45, "rev-vdW-DF2": 1.46, "RPBE": 1.42, "ωB97M-V": 1.43}, {"member": "Sc₂O₃", "note": "[surface] + TiF₄ → [converted surface, 1 F] + ScF₃.", "r²SCAN+rVV10": -0.11, "HSE06-D3(BJ)": -0.11, "rev-vdW-DF2": -0.08, "RPBE": -0.04, "ωB97M-V": -0.21}, {"member": "Y₂O₃", "note": "[surface] + TiF₄ → [converted surface, 1 F] + YF₃.", "r²SCAN+rVV10": -0.49, "HSE06-D3(BJ)": -0.43, "rev-vdW-DF2": -0.44, "RPBE": -0.49, "ωB97M-V": -0.6}], "agreement": {"margin": 0.03, "all methods but RPBE": {"on_each_member's_sign": {"agree": 3, "disagree": 0}, "on_each_pair's_order": {"agree": 3, "disagree": 0}}, "all methods": {"on_each_member's_sign": {"agree": 3, "disagree": 0}, "on_each_pair's_order": {"agree": 3, "disagree": 0}}, "HSE06-D3(BJ) against r²SCAN+rVV10": {"on_each_member's_sign": {"agree": 3, "disagree": 0}, "on_each_pair's_order": {"agree": 3, "disagree": 0}, "mean_difference": -0.00333, "mean_absolute_difference_as_percent_of_the_mean_size": 6.1, "mean_absolute_difference_in_changes_between_members_as_percent_of_their_mean_size": 6.5}, "rev-vdW-DF2 against r²SCAN+rVV10": {"on_each_member's_sign": {"agree": 3, "disagree": 0}, "on_each_pair's_order": {"agree": 3, "disagree": 0}, "mean_difference": 0.00667, "mean_absolute_difference_as_percent_of_the_mean_size": 6.6, "mean_absolute_difference_in_changes_between_members_as_percent_of_their_mean_size": 5.5}, "ωB97M-V against r²SCAN+rVV10": {"on_each_member's_sign": {"agree": 3, "disagree": 0}, "on_each_pair's_order": {"agree": 3, "disagree": 0}, "mean_difference": -0.1, "mean_absolute_difference_as_percent_of_the_mean_size": 14.2, "mean_absolute_difference_in_changes_between_members_as_percent_of_their_mean_size": 1.0}, "RPBE against r²SCAN+rVV10": {"on_each_member's_sign": {"agree": 3, "disagree": 0}, "on_each_pair's_order": {"agree": 3, "disagree": 0}, "mean_difference": -0.01, "mean_absolute_difference_as_percent_of_the_mean_size": 8.0, "mean_absolute_difference_in_changes_between_members_as_percent_of_their_mean_size": 8.5}}}]}